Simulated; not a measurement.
{"formula": "Cr(SH)S", "space_group": "Pnma", "property": "effective masses", "method": {"name": "r²SCAN without spin–orbit coupling or phonons, as the bare bands' conductivity masses, averaged over each edge's carriers at 300 K", "program": "The DFT code and BoltzTraP2 26.3.1", "known_error": "We have no test on magnets, whose masses depend strongly on the functional."}, "notes": ["A carrier's mass is the harmonic mean over directions.", "The distance to the next band is the least at one k-point, among the states within 0.1 eV of the edge.", "A density-of-states mass is that of one band with both spins which would hold as many carriers.", "The moments are held in their order, which a real crystal may have lost at 300 K. Another order, even of nearly the same energy, can halve or double a heavy mass.", "Coordinates of k are in the reciprocal axes of the conventional cell.", "The remaining notes are on the crystal's structure and ground state.", "r²SCAN can choose the wrong magnetic order, or give one to a crystal that really has none."], "caution": "Some of these results are doubtful; see the notes after them.", "structure": {"cell": {"a": 11.987, "b": 3.542, "c": 5.71}, "sites": [["Cr", "4c", 0.1237, 0.25, 0.0021], ["H", "4c", 0.3736, 0.25, 0.9296], ["S", "4c", 0.2956, 0.25, 0.7547], ["S", "4c", 0.4559, 0.25, 0.282]], "relaxed_in": "r²SCAN", "starting_structure": "a guess, made by putting other elements into another crystal's structure, and relaxing or resizing it with learned potentials"}, "values": {"electron_mass_mₑ": 0.54, "electron_masses_by_direction_mₑ": {"along a": 0.39, "along b": 0.64, "along c": 0.7}, "electron_density_of_states_mass_mₑ": 0.33, "effective_density_of_conduction_states_at_300_K_per_cm3": 4.7e+18, "conduction_bottom_at": "Γ", "distance_to_the_next_conduction_band_of_its_spin_eV": 0.75, "distance_to_the_conduction_bottom_of_the_other_spin_eV": 0.53, "hole_mass_mₑ": 1.1, "hole_masses_by_direction_mₑ": {"along b": 0.75, "along a": 1.2, "along c": 1.6}, "hole_density_of_states_mass_mₑ": 1.1, "effective_density_of_valence_states_at_300_K_per_cm3": 2.8e+19, "valence_top_at": "near k = (0, 0.12, 0)", "distance_to_the_next_valence_band_of_its_spin_eV": 0.15, "distance_to_the_valence_top_of_the_other_spin_eV": 0.43}, "ground_state": {"method": "r²SCAN", "program": "dft", "energy_above_hull_meV_per_atom": 0, "magnetic_order": "ferromagnetic"}, "notes_on_the_results": {"notes": ["HSE06 puts the valence top at Γ, so the holes' masses may differ from these.", "The remaining notes are on the crystal's structure and ground state.", "The gap depends on the magnetic order: on the k-points of the final runs in r²SCAN, an order with opposed spins at +1.1 meV per Cr has a gap about 0.5 eV wider than the given order's.", "Without a U, the gap in r²SCAN of a compound with moments on an open d shell can be several times too narrow."]}, "run_times": {"this_property": ["r²SCAN single point with band energies, 7 runs (16 atoms, 192 k-points, spin-polarised): from 14 s (bands at 1 k-point) to 49 s (bands at 248 k-points) on 16 vCPUs, summing to 3.6 min.", "BoltzTraP2, band interpolation and Boltzmann transport (16 atoms, 9 bands, 619 irreducible k-points): 18 s on 4 vCPUs (AMD EPYC).", "Together these used 59 vCPU-minutes."]}}